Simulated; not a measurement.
{"formula": "CdSb2H4F16", "space_group": "P-1", "property": "Bader charges", "method": {"name": "r²SCAN+rVV10, with Bader's analysis of the density", "program": "our DFT code", "known_error": "In our tests on over 100 crystals, our DFT code's and VASP's mean charges of an element differed by 0.01 e in the median, and by about 0.3 e at most, in perchlorates, where our DFT code's match a calculation with all the electrons."}, "notes": ["Sites are numbered by element in the order of the structure's list, and are given only where an element's atoms differ by 0.05 e or more.", "A Bader charge is not an oxidation state: in a salt it's usually smaller, and in an alloy it also counts how the atoms share the space.", "Our own script averages the atoms' charges, and gives any maximum of the density on a bond between two like atoms of a non-metal or metalloid to those atoms.", "The values leave out spin–orbit coupling.", "The remaining notes are on the crystal's structure and ground state.", "The gap of a halide in r²SCAN+rVV10 is typically 25 to 35% too narrow, by our tests."], "values": {"mean_charges_e": {"Cd": 1.58, "Sb": 3.4, "H": 0.76, "F": -0.72}, "charges_of_unlike_sites_e": {"F1": -0.75, "F2": -0.75, "F3": -0.72, "F4": -0.72, "F5": -0.69, "F6": -0.72, "F7": -0.68, "F8": -0.7}, "mean_basin_volumes_Å3": {"Cd": 14.3, "Sb": 8.2, "H": 0.9, "F": 15.1}}, "structure": {"cell": {"a": 5.136, "b": 5.839, "c": 9.283, "alpha": 96.21, "beta": 93.19, "gamma": 91.55}, "sites": [["Cd", "1a", 0, 0, 0], ["Sb", "2i", 0.4499, 0.6887, 0.7345], ["H", "2i", 0.0359, 0.7656, 0.4676], ["H", "2i", 0.0974, 0.7827, 0.2501], ["F", "2i", 0.0481, 0.1894, 0.6189], ["F", "2i", 0.1701, 0.7767, 0.1546], ["F", "2i", 0.1317, 0.6798, 0.617], ["F", "2i", 0.2413, 0.2785, 0.1351], ["F", "2i", 0.2874, 0.5146, 0.8639], ["F", "2i", 0.3254, 0.957, 0.8502], ["F", "2i", 0.3934, 0.1105, 0.3801], ["F", "2i", 0.4187, 0.5717, 0.3681]], "relaxed_in": "r²SCAN+rVV10", "starting_structure": "a guess, made by putting other elements into another crystal's structure, and relaxing or resizing it with learned potentials"}, "ground_state": {"method": "r²SCAN+rVV10", "program": "our DFT code", "energy_above_hull_meV_per_atom": 0, "magnetic_order": "none"}, "run_times": {"this_property": ["Our DFT code, r²SCAN+rVV10 single point with Bader charges (23 atoms, 150 k-points): 39 s on 16 vCPUs (Intel Xeon)."]}}